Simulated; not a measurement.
{"material": "I4/mcm CuAl₂(101) on R-3m CdCN₂(11-20)", "family": "metals on semiconductors and insulators", "design": {"substrate": "CdCN2", "film": "CuAl2", "fit": 1}, "method": "One abrupt interface between two stoichiometric slabs in vacuum, at 0 K, with the film strained to the substrate. Indices are on the axes of each space group's standard setting. Each crystal was relaxed beforehand in r²SCAN+rVV10 in VASP. The learned potential PET-MAD ranked its faces and endings, and with D3 chose the arrangement, and but for magnetic metals and some other magnets set the film's thinning and inner displacements and each slab's far face, which DFT holds as they are. r²SCAN+rVV10 in our DFT code (PAW, 480 eV, dipole correction) relaxed up to 6 Å on each side of the interface, and the same atoms of each slab alone, for up to three pairs of endings. The values are those of the pair with the highest work of separation less the cost of its two cuts, which is the potential's less what the bare slabs gain in DFT. Band edges are those of the unstrained bulk crystals in HSE06, plus any spin–orbit shift from r²SCAN in VASP, lined up by the atoms' potentials in each slab's middle, and followed to the interface along any field there.", "check_against_measurements": {"summary": "The barriers were compared with published measurements on 249 pairs, whatever face was measured and with a pair's two barriers related by its measured gap, and were 0.45 eV off for electrons and 0.53 for holes (root mean square), with the largest misses on wide gaps. Their differences between two substrates under one metal beat predicting none, though for electrons only narrowly without the gaps of over 5 eV, but those between two metals on one substrate didn't: they were 0.44 eV off against 0.38, though 70% of those measured at 0.2 eV or more had the right sign. The works were compared with those of 62 pairs, mostly from liquid drops on ceramics or glass and then raised by 28% (the median by which the solid metals' calculated surface energies exceed their liquids' measured surface tensions), and were 0.76 J/m² too high on average, most of all on nitrides, SiC and diamond, and their differences were worse than predicting none (1.04 against 0.54 J/m²). The dipole is unchecked. Where two metals' barriers were calculated to differ by 0.65 eV or more, the measured difference was typically a third of that, so a ranking of metals is the calculation's, and may not hold in real contacts. The 25 electron barriers that were calculated at 0.6 eV or less, with 1.5 eV or more for holes, were 0.5 eV too low on average. About a fifth of the library was added after this comparison: most of its magnets, ordered alloys and semimetals, every crystal of over 24 atoms, and those with Pr, Nd or a noble gas. Eleven electron barriers with those metals, seven of them Cr's, were then 0.77 eV off, or 0.43 without Cr on BN, which was 2.2 eV too low. Three more were stopped unfinished.", "properties": {"electron barrier": {"bar": "missed, with an error in a change of substrate of 0.63 eV, against a bar of 0.40 and 1.31 for predicting no change", "least_change_taken_as_resolved": "0.65 eV"}, "hole barrier": {"bar": "missed, with an error in a change of substrate of 0.80 eV, against a bar of 0.40 and 1.71 for predicting no change", "least_change_taken_as_resolved": "0.8 eV"}}, "failed": {"a barrier's change between two metals on one substrate": "an error of 0.44 eV, against a bar of 0.40 and 0.38 for predicting no change", "work of separation": "an error in a change of 1.04 J/m², against a bar of 0.45 and 0.54 for predicting no change"}}, "known_limit": "Against measurements of liquid metals on crystals with a gap, this method's works of separation did worse than predicting no change. They are those of ideal, clean faces, and can be many times the measured ones, above all on diamond, SiC and nitrides. Our DFT code often warns that a k-mesh, which is shifted off Γ, lacks the crystal's symmetry. For 107 bulk crystals with that warning, the HSE06 gaps were within 0.1 eV of VASP's. Its effect on the slabs is untested.", "warnings": ["Nothing tests how far the two crystals would react in time, or whether this interface could be grown. Other faces, endings or oxygen contents can give very different values."], "substrate": {"formula": "CdCN2", "space_group": "R-3m", "lattice_lengths_A": [3.533, 3.533, 14.586], "face": "(11-20)", "cells_in_the_ending": 1, "outer_planes_before_relaxing": "CdCN₂, CdCN₂ at 1.8 Å", "on_the_relaxed_bare_face": "each element's outermost atom lies at a depth of 0.0 Å for C, 0.0 Å for N and 0.1 Å for Cd", "hse06_gap_eV": 3.6, "r2scan_rvv10_gap_without_spin_orbit_coupling_eV": 2.73, "spin_orbit_coupling_included": true, "bare_ionisation_energy_eV": 5.53, "bare_electron_affinity_eV": 1.93}, "film": {"formula": "CuAl2", "space_group": "I4/mcm", "lattice_lengths_A": [5.99, 5.99, 4.791], "face": "(101)", "cells_in_the_ending": 1, "outer_planes_before_relaxing": "Al, Cu at 0.3 Å, Al at 0.7 Å, Al at 1.9 Å", "on_the_relaxed_bare_face": "each element's outermost atom lies at a depth of 0.0 Å for Al and 0.3 Å for Cu", "note": "The lattice lengths are the unstrained crystal's, and the bare levels the strained film's.", "bare_work_function_eV": 4.71}, "fit": "4 cells of CuAl₂(101) on 3 of CdCN₂(11-20), with [010] along [1-100], in 89.3 Å² and 216 atoms; the film is strained by +2.2% and −4.9% in the plane and +2.2% along its normal", "values": {"electron_barrier_eV": 1.46, "hole_barrier_eV": 2.14, "work_of_separation_J_per_m2": 1.32, "shortest_distance_across_A": 1.95, "interface_dipole_eV": 1.32}, "standard_errors": {}, "definitions": {"electron_barrier_eV": "The substrate's conduction edge less the Fermi level.", "hole_barrier_eV": "The Fermi level less the substrate's valence edge.", "work_of_separation_J_per_m2": "The energy to part the interface into two relaxed slabs, with the film still strained.", "shortest_distance_across_A": "The shortest distance between an atom of the substrate and one of the film.", "interface_dipole_eV": "How far joining raises the film's levels against the substrate's, from where a common vacuum level puts them."}, "search": ["the learned potential PET-MAD, with D3's dispersion, relaxed 32 placings, and has a work of separation of 1.48 J/m² for this one", "CdCN₂ ends, before relaxing and in one cell of its face, in CdCN₂, CdCN₂ at 1.8 Å", "CuAl₂ ends, before relaxing and in one cell of its face, in Al, Cu at 0.3 Å, Al at 0.7 Å, Al at 1.9 Å"], "other_endings": [], "bonding": "shortest distance across 1.95 Å (Al–N, the film's atom first); contacts within 1.17 times their covalent radii and 0.7 Å of both atoms' shortest: Al–N 5.6 per nm² at 1.95–2.05 Å, Cu–Cd 3.4 per nm² at 2.53–2.77 Å, Al–Cd 3.4 per nm² at 2.79–2.97 Å", "structure": {"cell_A": [[-2.367, 5.643, 0.0], [-13.451, -5.643, 0.0], [0.0, 0.0, 44.8]], "symbols": "Cd C N N Cd C N N Cd C N N Cd C N N Cd C N N Cd C N N Cd C N N Cd C N N Cd C N N Cd C N N Cd C N N Cd C N N Cd C N N Cd C N N Cd C N N Cd C N N Cd C N N Cd C N N Cd C N N Cd C N N Cd C N N Cd C N N Cd C N N Cd C N N Cd C N N Cd C N N Cd C N N Cd C N N Cd C N N Cd C N N Cd C N N Cd C N N Cd C N N Al Cu Al Al Cu Al Al Cu Al Al Cu Al Al Cu Al Al Cu Al Al Cu Al Al Cu Al Al Cu Al Al Cu Al Al Cu Al Al Cu Al Al Cu Al Al Cu Al Al Cu Al Al Cu Al Al Cu Al Al Cu Al Al Cu Al Al Cu Al Al Cu Al Al Cu Al Al Cu Al Al Cu Al Al Cu Al Al Cu Al Al Cu Al Al Cu Al", "substrate_atoms": 132, "positions_from_the_learned_potential_A": [[-5.27, -0.0, 6.95], [-9.09, 2.82, 6.74], [-5.71, -2.13, 6.75], [-10.1, 2.12, 6.75], [-6.45, 2.82, 8.37], [-7.9, 0.0, 8.56], [-6.82, 0.57, 8.57], [-8.98, -0.57, 8.58], [-5.27, 0.0, 10.3], [-6.73, -2.82, 10.25], [-5.6, -2.33, 10.25], [-10.22, 2.33, 10.25], [-6.46, 2.82, 12.02], [-7.91, 0.0, 12.02], [-6.77, 0.48, 12.02], [-9.04, -0.48, 12.02], [-5.27, 0.0, 13.78], [-6.73, -2.82, 13.78], [-5.59, -2.35, 13.78], [-7.86, -3.3, 13.78], [-6.46, 2.82, 15.55], [-7.91, 0.0, 15.55], [-6.77, 0.48, 15.55], [-9.04, -0.48, 15.55], [-5.27, 0.0, 17.32], [-6.73, -2.82, 17.32], [-5.59, -2.35, 17.32], [-10.23, 2.35, 17.32], [-6.46, 2.82, 19.08], [-7.91, 0.0, 19.08], [-6.77, 0.48, 19.08], [-9.04, -0.48, 19.08], [-5.24, -0.01, 20.81], [-9.07, 2.81, 20.88], [-7.93, 3.27, 20.88], [-10.21, 2.34, 20.87], [-6.48, 2.76, 22.55], [-7.92, -0.07, 22.6], [-6.75, 0.28, 22.56], [-9.1, -0.43, 22.62], [-10.54, 0.01, 24.28], [-9.07, 2.63, 24.56], [-7.91, 2.29, 24.45], [-7.87, -2.65, 24.65], [-15.81, -0.0, 6.95], [-3.82, 2.82, 6.74], [-2.8, 3.51, 6.75], [-4.83, 2.12, 6.75], [-14.63, -2.82, 8.37], [-2.63, 0.0, 8.56], [-1.55, 0.57, 8.57], [-3.71, -0.57, 8.58], [-15.82, 0.0, 10.3], [-3.82, 2.82, 10.25], [-2.69, 3.31, 10.25], [-4.95, 2.33, 10.25], [-1.18, 2.82, 12.02], [-2.64, 0.0, 12.02], [-1.5, 0.48, 12.02], [-3.77, -0.48, 12.02], [-0.0, 0.0, 13.78], [-3.82, 2.82, 13.78], [-2.69, 3.3, 13.78], [-4.95, 2.35, 13.78], [-1.18, 2.82, 15.55], [-2.64, 0.0, 15.55], [-1.5, 0.48, 15.55], [-3.77, -0.48, 15.55], [-0.0, 0.0, 17.32], [-3.82, 2.82, 17.32], [-2.69, 3.3, 17.32], [-4.95, 2.35, 17.32], [-1.18, 2.82, 19.08], [-2.64, 0.0, 19.08], [-1.5, 0.48, 19.08], [-3.77, -0.48, 19.08], [-0.03, 0.01, 20.82], [-3.81, 2.82, 20.88], [-2.68, 3.32, 20.9], [-4.93, 2.33, 20.85], [-14.61, -2.78, 22.62], [-2.69, -0.02, 22.7], [-1.56, 0.47, 22.63], [-3.82, -0.52, 22.75], [-5.33, -0.07, 24.43], [-3.83, 2.74, 24.27], [-2.66, 3.12, 24.39], [-4.98, 2.35, 24.23], [-10.54, -0.0, 6.95], [-11.99, -2.82, 6.74], [-10.98, -2.13, 6.75], [-13.01, -3.52, 6.75], [-9.36, -2.82, 8.37], [-13.17, 0.0, 8.56], [-12.09, 0.57, 8.57], [-14.26, -0.57, 8.58], [-10.54, 0.0, 10.3], [-12.0, -2.82, 10.25], [-10.87, -2.33, 10.25], [-13.12, -3.31, 10.25], [-9.36, -2.82, 12.02], [-13.18, 0.0, 12.02], [-12.05, 0.48, 12.02], [-14.32, -0.48, 12.02], [-10.55, 0.0, 13.78], [-12.0, -2.82, 13.78], [-10.86, -2.35, 13.78], [-13.13, -3.3, 13.78], [-9.36, -2.82, 15.55], [-13.18, 0.0, 15.55], [-12.05, 0.48, 15.55], [-14.32, -0.48, 15.55], [-10.55, 0.0, 17.32], [-12.0, -2.82, 17.32], [-10.86, -2.35, 17.32], [-13.13, -3.3, 17.32], [-9.36, -2.82, 19.08], [-13.18, 0.0, 19.08], [-12.05, 0.48, 19.08], [-14.32, -0.48, 19.08], [-10.56, -0.01, 20.78], [-12.02, -2.81, 20.88], [-10.89, -2.35, 20.85], [-13.16, -3.27, 20.91], [-9.33, -2.8, 22.48], [-13.22, 0.1, 22.65], [-12.05, 0.47, 22.59], [-14.39, -0.29, 22.68], [-0.06, 0.01, 24.39], [-11.76, -2.55, 24.37], [-10.55, -2.7, 24.43], [-12.96, -2.33, 24.36], [-10.8, -0.95, 38.06], [-8.67, -2.04, 37.85], [-10.33, -3.87, 37.53], [-12.33, -2.45, 36.26], [-7.28, -1.41, 35.89], [-9.72, -1.32, 35.53], [-10.17, -3.71, 34.35], [-12.64, -3.66, 33.98], [-7.61, -2.63, 33.67], [-9.6, -1.29, 32.43], [-11.31, -3.06, 32.1], [-11.59, 1.19, 31.77], [-7.5, -2.56, 30.51], [-9.93, -2.54, 30.16], [-11.59, -4.37, 29.89], [-11.46, 1.29, 28.62], [-8.64, -1.91, 28.13], [-11.11, -1.94, 27.96], [-11.62, -4.42, 26.93], [-7.22, -1.04, 26.26], [-9.31, -3.09, 25.87], [-12.98, -5.19, 38.06], [-13.22, -0.63, 37.85], [-1.43, 3.18, 37.53], [-3.43, 4.6, 36.26], [-11.83, -0.0, 35.89], [-14.27, 0.09, 35.53], [-14.72, -2.3, 34.35], [-3.74, 3.39, 33.98], [-12.16, -1.22, 33.67], [-14.15, 0.13, 32.43], [-2.4, 3.99, 32.1], [-13.77, -3.04, 31.77], [-12.0, -1.18, 30.55], [-14.49, -1.15, 30.21], [-2.77, 2.75, 29.89], [-13.63, -3.08, 28.77], [-13.14, -0.61, 28.33], [-2.23, 4.91, 27.96], [-2.5, 2.73, 26.38], [-11.85, 0.13, 26.46], [-13.42, -1.96, 26.21], [-4.08, 1.87, 38.06], [-1.95, 0.78, 37.85], [-3.61, -1.05, 37.53], [-5.61, 0.37, 36.26], [-14.01, -4.23, 35.89], [-3.0, 1.5, 35.53], [-3.44, -0.88, 34.35], [-5.92, -0.84, 33.98], [-0.89, 0.19, 33.67], [-2.88, 1.54, 32.43], [-4.58, -0.24, 32.1], [-4.86, 4.02, 31.77], [-0.75, 0.23, 30.59], [-3.26, 0.31, 30.23], [-4.94, -1.5, 29.89], [-4.77, 4.07, 28.69], [-1.87, 0.85, 28.44], [-4.28, 1.17, 27.93], [-4.82, -1.28, 26.96], [-13.97, -4.37, 26.55], [-2.45, -0.18, 26.25], [-6.26, -2.37, 38.06], [-6.49, 2.19, 37.85], [-8.15, 0.36, 37.53], [-10.15, 1.78, 36.26], [-5.1, 2.82, 35.89], [-7.54, 2.91, 35.53], [-7.99, 0.53, 34.35], [-10.46, 0.57, 33.98], [-5.43, 1.6, 33.67], [-7.42, 2.95, 32.43], [-9.13, 1.17, 32.1], [-7.04, -0.22, 31.77], [-5.34, 1.68, 30.53], [-7.79, 1.7, 30.17], [-9.45, -0.11, 29.84], [-6.88, -0.14, 28.62], [-6.47, 2.31, 28.23], [-8.94, 2.46, 27.98], [-9.45, 0.05, 26.9], [-5.11, 3.0, 26.36], [-7.24, 1.4, 26.05]], "relaxed_positions_A": [[-5.27, -0.0, 6.95], [-9.09, 2.82, 6.74], [-5.71, -2.13, 6.75], [-10.1, 2.12, 6.75], [-6.45, 2.82, 8.37], [-7.9, 0.0, 8.56], [-6.82, 0.57, 8.57], [-8.98, -0.57, 8.58], [-5.27, 0.0, 10.3], [-6.73, -2.82, 10.25], [-5.6, -2.33, 10.25], [-10.22, 2.33, 10.25], [-6.46, 2.82, 12.02], [-7.91, 0.0, 12.02], [-6.77, 0.48, 12.02], [-9.04, -0.48, 12.02], [-5.27, 0.0, 13.78], [-6.73, -2.82, 13.78], [-5.59, -2.35, 13.78], [-7.86, -3.3, 13.78], [-6.46, 2.82, 15.55], [-7.91, 0.0, 15.55], [-6.77, 0.48, 15.55], [-9.04, -0.48, 15.55], [-5.27, 0.0, 17.32], [-6.73, -2.82, 17.32], [-5.59, -2.35, 17.32], [-10.23, 2.35, 17.32], [-6.46, 2.82, 19.08], [-7.91, 0.0, 19.08], [-6.77, 0.48, 19.08], [-9.04, -0.48, 19.08], [-5.23, -0.02, 20.85], [-9.07, 2.79, 20.84], [-7.93, 3.24, 20.85], [-10.21, 2.34, 20.82], [-6.48, 2.74, 22.58], [-7.94, -0.08, 22.54], [-6.77, 0.27, 22.52], [-9.12, -0.44, 22.6], [-10.57, -0.03, 24.32], [-9.09, 2.56, 24.44], [-7.89, 2.33, 24.41], [-7.93, -2.85, 24.49], [-15.81, -0.0, 6.95], [-3.82, 2.82, 6.74], [-2.8, 3.51, 6.75], [-4.83, 2.12, 6.75], [-14.63, -2.82, 8.37], [-2.63, 0.0, 8.56], [-1.55, 0.57, 8.57], [-3.71, -0.57, 8.58], [-15.82, 0.0, 10.3], [-3.82, 2.82, 10.25], [-2.69, 3.31, 10.25], [-4.95, 2.33, 10.25], [-1.18, 2.82, 12.02], [-2.64, 0.0, 12.02], [-1.5, 0.48, 12.02], [-3.77, -0.48, 12.02], [0.0, 0.0, 13.78], [-3.82, 2.82, 13.78], [-2.69, 3.3, 13.78], [-4.95, 2.35, 13.78], [-1.18, 2.82, 15.55], [-2.64, 0.0, 15.55], [-1.5, 0.48, 15.55], [-3.77, -0.48, 15.55], [0.0, 0.0, 17.32], [-3.82, 2.82, 17.32], [-2.69, 3.3, 17.32], [-4.95, 2.35, 17.32], [-1.18, 2.82, 19.08], [-2.64, 0.0, 19.08], [-1.5, 0.48, 19.08], [-3.77, -0.48, 19.08], [-0.04, -0.0, 20.87], [-3.8, 2.81, 20.83], [-2.68, 3.3, 20.87], [-4.93, 2.32, 20.79], [-14.62, -2.82, 22.65], [-2.7, -0.05, 22.62], [-1.58, 0.46, 22.59], [-3.82, -0.57, 22.67], [-5.34, -0.1, 24.5], [-3.78, 2.68, 24.15], [-2.64, 3.13, 24.39], [-4.89, 2.2, 24.05], [-10.54, -0.0, 6.95], [-11.99, -2.82, 6.74], [-10.98, -2.13, 6.75], [-13.01, -3.52, 6.75], [-9.36, -2.82, 8.37], [-13.17, 0.0, 8.56], [-12.09, 0.57, 8.57], [-14.26, -0.57, 8.58], [-10.54, 0.0, 10.3], [-12.0, -2.82, 10.25], [-10.87, -2.33, 10.25], [-13.12, -3.31, 10.25], [-9.36, -2.82, 12.02], [-13.18, 0.0, 12.02], [-12.05, 0.48, 12.02], [-14.32, -0.48, 12.02], [-10.55, 0.0, 13.78], [-12.0, -2.82, 13.78], [-10.86, -2.35, 13.78], [-13.13, -3.3, 13.78], [-9.36, -2.82, 15.55], [-13.18, 0.0, 15.55], [-12.05, 0.48, 15.55], [-14.32, -0.48, 15.55], [-10.55, 0.0, 17.32], [-12.0, -2.82, 17.32], [-10.86, -2.35, 17.32], [-13.13, -3.3, 17.32], [-9.36, -2.82, 19.08], [-13.18, 0.0, 19.08], [-12.05, 0.48, 19.08], [-14.32, -0.48, 19.08], [-10.57, -0.02, 20.82], [-12.03, -2.82, 20.85], [-10.89, -2.37, 20.82], [-13.17, -3.27, 20.88], [-9.31, -2.82, 22.5], [-13.25, 0.09, 22.62], [-12.08, 0.45, 22.56], [-14.42, -0.29, 22.68], [-0.08, -0.04, 24.49], [-11.79, -2.58, 24.3], [-10.57, -2.66, 24.41], [-12.99, -2.41, 24.29], [-10.75, -0.87, 38.1], [-8.62, -1.96, 37.89], [-10.28, -3.78, 37.57], [-12.28, -2.37, 36.3], [-7.23, -1.32, 35.93], [-9.67, -1.24, 35.57], [-10.12, -3.62, 34.39], [-12.59, -3.58, 34.02], [-7.56, -2.54, 33.71], [-9.55, -1.2, 32.47], [-11.25, -2.98, 32.14], [-11.54, 1.28, 31.81], [-7.48, -2.46, 30.55], [-9.91, -2.47, 30.19], [-11.6, -4.27, 29.91], [-11.45, 1.33, 28.64], [-8.66, -1.87, 28.15], [-11.13, -1.9, 27.99], [-11.62, -4.38, 26.92], [-7.19, -0.94, 26.38], [-9.31, -3.05, 25.87], [-12.93, -5.1, 38.1], [-13.17, -0.55, 37.89], [-1.37, 3.27, 37.57], [-3.37, 4.69, 36.3], [-11.77, 0.09, 35.93], [-14.22, 0.17, 35.57], [-14.66, -2.21, 34.39], [-3.68, 3.48, 34.02], [-12.11, -1.13, 33.71], [-14.1, 0.21, 32.47], [-2.35, 4.08, 32.14], [-13.71, -2.95, 31.81], [-11.99, -1.08, 30.59], [-14.47, -1.07, 30.25], [-2.75, 2.82, 29.91], [-13.63, -3.0, 28.77], [-13.15, -0.53, 28.4], [-2.23, 5.0, 28.0], [-2.52, 2.81, 26.41], [-11.87, 0.14, 26.49], [-13.41, -1.83, 26.17], [-4.03, 1.95, 38.1], [-1.89, 0.86, 37.89], [-3.55, -0.96, 37.57], [-5.55, 0.46, 36.3], [-13.95, -4.15, 35.93], [-2.94, 1.59, 35.57], [-3.39, -0.8, 34.39], [-5.86, -0.76, 34.02], [-0.83, 0.28, 33.71], [-2.82, 1.62, 32.47], [-4.53, -0.16, 32.14], [-4.81, 4.1, 31.81], [-0.73, 0.32, 30.62], [-3.23, 0.39, 30.28], [-4.91, -1.42, 29.93], [-4.77, 4.14, 28.77], [-1.86, 0.92, 28.47], [-4.29, 1.15, 27.99], [-4.8, -1.27, 26.97], [-13.98, -4.27, 26.56], [-2.43, -0.18, 26.3], [-6.2, -2.28, 38.1], [-6.44, 2.27, 37.89], [-8.1, 0.45, 37.57], [-10.1, 1.87, 36.3], [-5.05, 2.91, 35.93], [-7.49, 3.0, 35.57], [-7.94, 0.61, 34.39], [-10.41, 0.66, 34.02], [-5.38, 1.69, 33.71], [-7.37, 3.03, 32.47], [-9.07, 1.25, 32.14], [-6.99, -0.13, 31.81], [-5.32, 1.76, 30.57], [-7.78, 1.78, 30.21], [-9.44, -0.03, 29.88], [-6.88, -0.09, 28.72], [-6.45, 2.36, 28.3], [-8.95, 2.52, 28.0], [-9.45, 0.09, 26.92], [-5.09, 3.01, 26.46], [-7.28, 1.5, 26.07]], "largest_force_eV_per_A": 0.075}, "run_times": ["structure search with the learned potential PET-MAD and D3 (216 atoms): 910 s on 16 vCPUs (AMD EPYC).", "r²SCAN+rVV10 potentials and edges of a bulk crystal in our DFT code (4 atoms): 4 s on 16 vCPUs (AMD EPYC).", "HSE06 band edges of a bulk crystal in our DFT code (4 atoms): 6 s on 16 vCPUs (AMD EPYC).", "r²SCAN+rVV10 relaxation of a slab in our DFT code, 3 runs (84 to 216 atoms): 134 to 1,265 s each on 16 vCPUs (AMD EPYC).", "r²SCAN+rVV10 single point of a slab in our DFT code, 3 runs (84 to 216 atoms): 58 to 449 s each on 16 vCPUs (AMD EPYC)."]}